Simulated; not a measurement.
{"series": "Competing phases: a (hkl) superlattice of perovskite SrTiO₃ and SrZrO₃, with 1 and 3 planes of cations in turn, stress-free", "what_changes": "the layers' plane", "about": "These values are gathered from the members' own records, and the series may have further members that aren't given here. A pair of members is compared in the methods that have both. The methods disagree on it if two put it in opposite orders, each by more than any stated margin, and it's otherwise too close to tell if one is within that margin. Signs are counted likewise. A percentage is null where the mean size is within the margin. Agreement between methods doesn't show that they're right.", "quantities": [{"quantity": "its energy over the compounds into which it could split, in meV per formula unit", "methods_and_checks": ["DFT in VASP at 0 K, in small ordered cells, from structures that the learned potential PET-MAD proposed. Each functional has its own relaxations, but for HSE06, which is on the r²SCAN+rVV10 structures. For such cells it has no check against measurements."], "members": [{"member": "(001)", "r²SCAN+rVV10": 51.5, "PBEsol": 46.8, "LDA": 59.0, "HSE06": 46.3}, {"member": "(110)", "r²SCAN+rVV10": 58.9, "PBEsol": 52.1, "LDA": 62.6, "HSE06": 49.4}, {"member": "(111)", "r²SCAN+rVV10": 61.3, "PBEsol": 56.6, "LDA": 61.1, "HSE06": 59.2}], "agreement": {"margin": 1.5, "all methods": {"on_each_member's_sign": {"agree": 3, "disagree": 0}, "on_each_pair's_order": {"agree": 2, "disagree": 0, "too_close_to_tell": 1}}, "PBEsol against r²SCAN+rVV10": {"on_each_member's_sign": {"agree": 3, "disagree": 0}, "on_each_pair's_order": {"agree": 3, "disagree": 0}, "mean_difference": -5.4, "mean_absolute_difference_as_percent_of_the_mean_size": 9.4, "mean_absolute_difference_in_changes_between_members_as_percent_of_their_mean_size": 21.4}, "LDA against r²SCAN+rVV10": {"on_each_member's_sign": {"agree": 3, "disagree": 0}, "on_each_pair's_order": {"agree": 2, "disagree": 0, "too_close_to_tell": 1}, "mean_difference": 3.67, "mean_absolute_difference_as_percent_of_the_mean_size": 6.6, "mean_absolute_difference_in_changes_between_members_as_percent_of_their_mean_size": 78.6}, "HSE06 against r²SCAN+rVV10": {"on_each_member's_sign": {"agree": 3, "disagree": 0}, "on_each_pair's_order": {"agree": 3, "disagree": 0}, "mean_difference": -5.6, "mean_absolute_difference_as_percent_of_the_mean_size": 9.8, "mean_absolute_difference_in_changes_between_members_as_percent_of_their_mean_size": 75.5}}}]}